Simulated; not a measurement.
{"property": "nucleation of a metal on a surface: a small cluster", "metal": "Pd", "atoms": 3, "substrate": "bare C54-TiSi₂(001)", "series": ["Pd clusters on bare C54-TiSi₂(001), by the number of atoms", "Clusters of 3 atoms on bare C54-TiSi₂(001), by the metal", "Clusters of 3 Pd atoms, by the substrate"], "slab": "The slab was cut from the bulk crystal, with 4 atomic layers. The lowest 2 are held at the bulk's places. Its cell has 96 atoms. This four-layer slab takes a slight (2×1) distortion, which is calculated and not a measured one. This clean face is only metastable. ", "method": "Plane-wave PAW DFT, with a dipole correction, a 3×3 k-mesh and 0.15 eV of Gaussian smearing, from which the energies are extrapolated to none. r²SCAN+rVV10 (cutoff 450 eV) chose the structures. RPBE (420 eV) and PBEsol (420 eV) relaxed those again wherever they give a value, with no wider search. All are on r²SCAN+rVV10's lattice. In the DFT code each final energy had a search for lower electronic states with collinear spins, which doesn't try every magnetic order. There is no spin–orbit, zero-point or thermal term, and no vibrations were calculated. The free atom is in each method's lowest state, which needn't be the real atom's.", "search": "The learned potentials PET-MAD-S v1.6.0 and PET-OMat-S v1.0.0 (with D3) and a third one relaxed 594 random, grown and altered starts, some of them as deep as the lone adatom, and any that split or came within 4.3 Å of its periodic image was dropped. r²SCAN+rVV10 at 450 eV on a 2×2 k-mesh shifted off Γ began to relax 14 of their low structures, and went on with 1, of which 1 had the full settings. A potential also chose some of the relaxations' steps, but every structure here ends on DFT's own forces (at most 0.06 eV/Å, or 0.08 in the other relaxed methods). The lone adatom was relaxed from a structure that another search had found.", "definitions": "On the learned potentials most of this metal's clusters break bonds of this surface, so flat and heaped ones aren't compared. The energies are of the lowest structure that was met by relaxing clusters onto the surface, and include any reaction, so the binding against free atoms is only a lower bound. A positive binding is a gain.", "known_errors": "This method missed our own marks against measurements. In r²SCAN+rVV10, dimers' binding on metals had a median error of 47% (0.09 eV; always guessing the measured median gives 34%), too strong in 6 of 14, with the right sign in 10 of 11 changes over 0.1 eV. Lone atoms' binding, nearly all on metals, had a median error of 26% (0.53 eV; always guessing the measured median gives 15%), too strong in 21 of 26, with the right sign in 48 of 62 changes over 0.1 eV. Whether the flat cluster of six is the lower gave the observed wetting in 50 of 59 pairs, and wrongly said 'wets' in 9 and 'does not wet' in 0, while guessing that metals alone are wetted gets 50. No nitride, silica or passivated face was among these. A search of twice the effort from another seed, on 5 random pairs of this sort, ended over 0.1 eV lower for 3 of 10 structures and as much higher for 1 (by at most 0.6 eV, or 4% of that one's binding against free atoms).", "doubts": ["Bulk Pd is magnetic in r²SCAN+rVV10 and RPBE, which the real metal isn't.", "Some of these results are doubtful; see the notes after them."], "energies_eV": {"binding per atom, against lone adatoms": {"r²SCAN+rVV10": -0.79, "RPBE": -0.52, "PBEsol": -0.19}, "energy per atom over the bulk metal": {"r²SCAN+rVV10": -0.85, "RPBE": -0.83, "PBEsol": -0.79}, "binding per atom, against free atoms": {"r²SCAN+rVV10": 5.29, "RPBE": 3.92, "PBEsol": 5.23}}, "agreement_on_the_sign": {"binding per atom, against lone adatoms": "all 3 methods agree"}, "structures_in_r²SCAN+rVV10": {"surface_cell_ang": [[12.55, 0.0], [-1.76, 12.49]], "lowest": {"shape": "planar", "distances_between_neighbours_ang": [2.99, 3.12], "each_atom's_nearest_in_the_slab_ang": ["Si 2.31, Si 2.57, Ti 2.58, Si 2.60, Si 2.62", "Si 2.30, Si 2.41, Si 2.57, Ti 2.58", "Si 2.28, Si 2.33, Ti 2.57"], "heights_over_the_clean_slab's_highest_atom_but_H_ang": [-0.26, 0.88, 1.58], "slab_bonds_parted": {"Si–Si": 7, "Si–Ti": 5, "Ti–Ti": 1}, "largest_move_of_a_slab_atom_but_H_ang": 2.16, "bader_charge_e": -2.51, "atoms'_Hirshfeld_moments_muB": [0.0, 0.0, 0.0], "moment_of_the_cell_muB": 0.0, "work_function_eV": 4.15, "binding_within_the_cluster_lifted_off_and_frozen_eV": 1.76, "binding_of_that_frozen_cluster_to_the_slab_eV": 14.12, "distance_to_its_periodic_image_ang": 7.8, "atoms_from_its_middle_ang": ["Pd -2.27 0.93 -0.99", "Pd 2.65 -0.44 0.14", "Pd -0.38 -0.48 0.85"], "nearest_slab_atoms_ang": ["Si 0.58 0.75 -0.81", "Si 3.55 1.30 -1.06", "Si -1.96 -0.16 -3.01", "Si -1.87 -1.60 -0.55", "Si 3.75 -2.42 -0.71", "Ti 0.84 -2.00 -0.82", "Si -1.89 3.47 -0.90", "Ti -4.37 2.41 -0.82", "Si -4.25 -0.77 -0.77", "Si -3.07 2.57 -2.97", "Ti -0.34 2.09 -2.87", "Ti 3.22 -0.98 -2.84", "Ti 5.58 -0.33 -0.88", "Ti -4.89 0.55 -2.90"]}}, "lone_adatom": {"binding_against_the_free_atom_eV": {"r²SCAN+rVV10": 6.09, "RPBE": 4.44, "PBEsol": 5.42}, "in_r²SCAN+rVV10": {"each_atom's_nearest_in_the_slab_ang": ["Si 2.33, Si 2.37, Si 2.43"], "heights_over_the_clean_slab's_highest_atom_but_H_ang": [0.49], "slab_bonds_parted": {"Si–Si": 8, "Si–Ti": 7, "Ti–Ti": 2}, "largest_move_of_a_slab_atom_but_H_ang": 1.91, "bader_charge_e": -0.78, "atoms'_Hirshfeld_moments_muB": [0.0], "moment_of_the_cell_muB": 0.0, "work_function_eV": 4.24}}, "free_atom's_unpaired_electrons": {"r²SCAN+rVV10": 0.0, "RPBE": 0.0, "PBEsol": 0.0}, "bulk_metal_cohesive_energy_eV": {"r²SCAN+rVV10": 4.44, "RPBE": 3.09, "PBEsol": 4.44}, "clean_slab_in_r²SCAN+rVV10": {"work_function_eV": 3.84}, "other_runs": "Those of the lone adatom, the clean slab and the other references are in this pair's record of two atoms, and each smaller cluster's in its own.", "notes_on_the_results": {"doubts": ["Under the lone adatom, a slab atom over 4.5 Å away moved by 1.6 Å, so its energy may include a change of the surface itself.", "Under the lowest cluster of 2, a slab atom over 4.5 Å away moved by 1.3 Å, so its energy may include a change of the surface itself.", "Under the lowest cluster, a slab atom over 4.5 Å away moved by 0.5 Å, so its energy may include a change of the surface itself.", "On the learned potentials, bonds of the slab parted under 91% of the clusters of four that were let down on it. Such structures are many, so a lower one may well have been missed, for the lone adatom too."]}, "run_times": ["relaxations with a learned potential, and not DFT, 2 runs (99 atoms): 10 to 12 s each on one shared H100.", "search for a cluster's structures on the learned potential PET-MAD-S v1.6.0 (99 atoms): 657 s on 8 vCPUs (Intel Xeon).", "search for a cluster's structures on the learned potential PET-OMat-S v1.0.0 (99 atoms): 330 s on 8 vCPUs (Intel Xeon).", "r²SCAN+rVV10 points of a first look at a cluster, in the DFT code, 3 runs (99 atoms): 11 to 12 s each on one H100.", "r²SCAN+rVV10 points of a first look at a cluster (first steps chosen on PET-MAD-S v1.6.0, corrected to them), in the DFT code, 3 runs (99 atoms): 20 to 26 s each on one H100.", "r²SCAN+rVV10 points of a first look at a cluster (first steps chosen on PET-OMat-S v1.0.0, corrected to them), in the DFT code, 8 runs (99 atoms): 17 to 26 s each on one H100.", "r²SCAN+rVV10 points that relax a cluster (first steps chosen on PET-MAD-S v1.6.0, corrected to them), in the DFT code (99 atoms): 21 s on one H100.", "r²SCAN+rVV10 points that relax a cluster, with the search for lower states (first steps chosen on PET-MAD-S v1.6.0, corrected to them), in the DFT code (99 atoms): 74 s on one H100.", "search for a cluster's structures at the lone adatom's depth, on the learned potential PET-MAD-S v1.6.0, 2 runs (99 atoms): 182 to 202 s each on 16 vCPUs (Intel Xeon).", "search for a cluster's structures at the lone adatom's depth, on the learned potential PET-OMat-S v1.0.0, 2 runs (99 atoms): 109 to 142 s each on 16 vCPUs (AMD EPYC, Intel Xeon).", "RPBE points that relax a cluster, with the search for lower states (first steps chosen on PET-MAD-S v1.6.0, corrected to them), in the DFT code (99 atoms): 39 s on one H100.", "PBEsol points that relax a cluster, with the search for lower states (first steps chosen on PET-MAD-S v1.6.0, corrected to them), in the DFT code (99 atoms): 37 s on one H100.", "r²SCAN+rVV10 single points of a cluster lifted off its slab, with the search for lower states, in the DFT code (3 atoms): 11 s on one H100."]}